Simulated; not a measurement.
{"formula": "NaCmNb4O12", "space_group": "I4/mmm", "property": "orbital make-up of the electronic states", "method": {"name": "r²SCAN, with Löwdin's projections of the states", "program": "our DFT code", "known_error": "In our tests on 61 crystals, our DFT code and VASP agreed within 0.05 eV on a centre and 1 point on a share nine times in ten, but another choice of orbitals often changes a share by 10 to 60% of itself, and typically moves a centre by 0.1 eV, or by 0.3 for an early metal's d and 0.7 for a metal's p."}, "notes": ["Our DFT code projects the states on free atoms' orbitals, made orthogonal by Löwdin's method, and our own script averages over energy, so counts and shares are approximate.", "A shell's centre is the mean energy of the middle 80% of its filled states, over all its element's atoms, and its marks are the means around their 10% and 90% points. Its count includes its share of the bonds, so a formally empty shell has one too.", "What a shell has below the lowest energy that is counted, as in the 2s bands of N, O and F, is left out, so its count can be short.", "Energies are from the valence-band top, and states are counted down to −12 eV. A shell may have gaps between its marks, so its centre is a mean and needn't be a level. Weight in a distant band can pull a mark far out, and the centre too.", "In reality the 5f states of Cm are much changed by spin–orbit coupling and by correlation, which are left out, so their figures are only a rough guide.", "The shares of the highest filled and the lowest empty state are means over any states that are degenerate with them. Those within 0.3 eV can differ, since a flatter band nearby can outweigh that state.", "The rest of the states lies in shells that aren't named, such as most elements' outer s, or in no orbital, as between the atoms. Most metals' empty p shells aren't projected on, so their neighbours' counts and shares take in part of that weight.", "The d shell of Cm is wide enough to take in part of the neighbours' states, so its weight in the filled states can be too high.", "The remaining notes are on the crystal's structure and ground state.", "Nearly all the compounds of Cm from which the hull is built are copies of like elements' compounds, so a missing competing phase is likelier than usual.", "The gap in r²SCAN is typically 20 to 30% too narrow, by our tests.", "r²SCAN can choose the wrong magnetic order, or give one to a crystal that really has none."], "structure": {"cell": {"a": 5.536, "c": 15.813}, "sites": [["Na", "2a", 0, 0, 0], ["Cm", "2b", 0, 0, 0.5], ["Nb", "8g", 0, 0.5, 0.1289], ["O", "4c", 0, 0.5, 0], ["O", "4d", 0, 0.5, 0.25], ["O", "16m", 0.2432, 0.2432, 0.3864]], "relaxed_in": "r²SCAN", "starting_structure": "a guess, made by putting other elements into another crystal's structure, with its cell estimated from like compounds, by learned potentials and a fit to DFT's volumes"}, "values": {"filled_shells": {"Cm 6d": {"electrons_per_atom": 1.0, "centre_eV": -3.23, "lower_mark_eV": -5.1, "upper_mark_eV": -1.3}, "Cm 5f": {"electrons_per_atom": 7.1, "centre_eV": -1.42, "lower_mark_eV": -2.4, "upper_mark_eV": -0.6}, "Nb 4d": {"electrons_per_atom": 2.4, "centre_eV": -4.19, "lower_mark_eV": -5.6, "upper_mark_eV": -2.4}, "O 2p": {"electrons_per_atom": 4.9, "centre_eV": -2.64, "lower_mark_eV": -5.0, "upper_mark_eV": -0.7}}, "shares_within_0.3_eV_of_the_valence_band_top_percent": {"O 2p": 91, "Cm 5f": 7, "the rest": 1}, "shares_within_0.3_eV_of_the_conduction_band_bottom_percent": {"Nb 4d": 93, "O 2p": 4, "Cm 5f": 1, "Cm 6d": 1, "the rest": 1}, "shares_of_the_highest_filled_state_percent": {"O 2p": 92, "Cm 5f": 6, "the rest": 1}, "shares_of_the_lowest_empty_state_percent": {"Nb 4d": 97, "Cm 6d": 2, "O 2p": 1, "the rest": 1}}, "ground_state": {"method": "r²SCAN", "program": "our DFT code", "energy_above_hull_meV_per_atom": 62, "magnetic_order": "antiferromagnetic"}, "run_times": {"this_property": ["Our DFT code, r²SCAN single point with density of states (36 atoms, 4×4×4 k-mesh, 448-point k-mesh for the density of states, spin-polarised): 46 s on 16 vCPUs (AMD EPYC)."]}}